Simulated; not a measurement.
{"formula": "TaNb6", "space_group": "I4/mmm", "property": "plasma frequency and Fermi velocity", "method": {"name": "r²SCAN", "program": "The DFT code and BoltzTraP2 26.3.1", "known_error": "In our tests on 28 metals, its plasma frequencies missed the measured ones by 13% in the median and were mostly too high, most of all in the magnets Fe and FeSn, at 1.7 and 2.6 times the measured."}, "notes": ["BoltzTraP2 interpolated the bands from 7165 irreducible k-points. The sums over the Fermi surface are at 300 K, without spin–orbit coupling. The plasma frequency is Drude's, unscreened. All electrons are taken to have one mean free path λ, which isn't calculated. Correlations that make electrons heavier are left out."], "structure": {"cell": {"a": 3.3, "c": 23.161}, "sites": [["Ta", "2a", 0, 0, 0], ["Nb", "4e", 0, 0, 0.1428], ["Nb", "4e", 0, 0, 0.2857], ["Nb", "4e", 0, 0, 0.4282]], "relaxed_in": "r²SCAN", "starting_structure": "a guess, made by putting other elements into another crystal's structure, and relaxing or resizing it with learned potentials"}, "values": {"plasma_frequency_eV": 8.24, "rms_fermi_velocity_1e5_m_per_s": 5.83, "resistivity_times_mean_free_path_1e-16_ohm_m2": 4.5, "lowest_plasma_frequency_eV": 7.84, "highest_plasma_frequency_eV": 8.43, "resistivity_times_mean_free_path_along_best_axis_1e-16_ohm_m2": 4.24, "resistivity_times_mean_free_path_along_worst_axis_1e-16_ohm_m2": 5.13}, "ground_state": {"method": "r²SCAN", "program": "dft", "energy_above_hull_meV_per_atom": 2, "magnetic_order": "none"}, "notes_on_the_results": {"notes": ["The plasma frequency is 8.43 eV in the ab plane and 7.84 along c, with a root mean square of 8.24.", "The resistivity times λ is 4.24 × 10⁻¹⁶ Ω m² in the ab plane and 5.13 along c, with a harmonic mean of 4.50."]}, "run_times": {"this_property": ["r²SCAN single point with band energies, 2 runs (7 atoms, 400 k-points): 12 s (bands at 72 k-points) and 15 s (bands at 157 k-points) on 4 vCPUs (AMD EPYC).", "r²SCAN single point with band energies, 13 runs (7 atoms, 400 k-points): from 6 s (bands at 320 k-points) to 18 s (bands at 1,791 k-points) on 16 vCPUs (AMD EPYC), summing to 2.4 min.", "BoltzTraP2, band interpolation and Boltzmann transport, 5 runs (7 atoms, 11 bands): from 8 s (72 irreducible k-points) to 41 s (2,436 irreducible k-points) on 4 vCPUs (AMD EPYC), summing to 80 s.", "BoltzTraP2, band interpolation and Boltzmann transport (7 atoms, 11 bands, 7,165 irreducible k-points): 4.2 min on 32 vCPUs (AMD EPYC).", "Together these used 3.0 vCPU-hours."]}}